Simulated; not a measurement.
{"title": "Electromigration barriers: the Rh interstitial in RhSi", "crystal": {"formula": "RhSi", "structure": "MnP type", "space group": "Pnma (62)", "r²SCAN conventional cell's edges in Å, and its angles": [5.544, 3.09, 6.379, 90.0, 90.0, 90.0]}, "method": "Plane-wave PAW DFT in our DFT code, in a periodic cell of 96 sites, at the perfect crystal's lattice at 0 K, with no spin–orbit coupling or zero-point energy. The learned potential PET-MAD proposed the starting structures, and gives none of the values. Structures and vibrations are r²SCAN's, without spin, with 0.25 eV of Gaussian smearing and k-points about 0.22 Å⁻¹ apart. Energies are single points on an interpolated mesh that is three times as fine, extrapolated from 0.15 eV of smearing to none, each with a search for lower electronic and magnetic states at 0.34 Å⁻¹. PBEsol and RPBE take those structures, scaled to their own volumes of the crystal. The smooth cutoff's middle is 450 eV in r²SCAN and 360 eV in the others. Each energy is corrected to zero pressure, by r²SCAN's stress and bulk modulus.", "lab_check": "This method missed its lab check. The main method differed from the measured values of 12 energies of vacancies' formation and migration by 12% on average; 5 elements' activation energies of self-diffusion by 3% on average; 5 elements' diffusion coefficients at high temperatures by a factor of 6.9 on average (all too low); 7 tracers' activation energies in compounds by 27% on average (5 too high); and 4 tracers' diffusion coefficients in compounds by a factor of 110 on average (all too low). Those are in Al, Co, Cu, Mo, MoSi2, Ni2Si, Ni3Al, NiAl, TiAl and W, and we found no firm value for Ru, Rh or Ir. Only the compounds' tracers were outside our limits. Compounds were taken as exactly stoichiometric, though a slight excess of one element can move their energies by more than these misses.", "our_tests": "In r²SCAN, in five or six crystals of high symmetry, cells of over twice the size moved 24 single defects' formation energies by 2% on average (0.13 eV at most), and 10 vacancies' barriers by 2% (0.08 eV). One of those cells' 9 searches for an interstitial missed its lowest form, by 0.2 eV. Denser k-points moved such energies by under 1% on average, and prefactors by up to threefold. A second search, on another potential, repeated 20 of 20 defects' barriers, and VASP's single points differed on 13 by under 1% on average (0.04 eV at most). A search can still miss a lower form or route. ", "about": "As this defect travels it carries 1 Rh atom with it. A migration barrier is the highest saddle of the lowest route found on which the defect advances without end, over the lowest form that has the same atoms, which needn't lie on that route. How much it carries depends on its number too, so the activation energy adds its formation energy, with atoms taken from or given to the bulk. That is an effective energy at 300 °C, with the chemical potentials that the bulk's single defects set at the exact composition. Rates are from classical harmonic transition-state theory, with the forms in equilibrium with each other, and are poor for barriers under about 0.15 eV. All methods use r²SCAN's vibrations of all the free atoms, in which any mode under 1.0 THz counts as that, but for a saddle's unstable one. Diffusion is that of a walk on the listed hops. A hop with no prefactor of its own takes that of r²SCAN's limiting one, and a form with no vibrations of its own takes the entropy of r²SCAN's lowest. The walk's count of parallel paths can be threefold off. The temperatures stand for a working chip, an accelerated test and the hottest step in making its wiring, at zero pressure. The current's force isn't calculated here. Lengths are in Å, volumes in Å³, charges in e and moments in μB. Bader charges are rough, and are left out where the program found their basins unstable.", "search": {"about": "The potential tried the extra atom's hops, alone and in exchange with a neighbour. The defect could have at most two further misplaced atoms or empty sites, within about 5 Å. It sought no saddle over 7 eV. r²SCAN screened the likely hops by single points, and refined the lowest routes by climbing-image elastic bands.", "on the potential": {"forms": 7, "elastic bands": 479}, "in r²SCAN": {"single points": 17, "relaxations": 4, "elastic bands": 4}}, "effective formation energy of its lowest form, eV": {"r²SCAN": 3.31, "PBEsol": 3.1, "RPBE": 3.01, "spread": "0.30 eV, or 10% of their mean size"}, "supercell": [[0.0, -9.2694, 6.3786], [0.0, 9.2694, 6.3786], [-11.0889, 0.0, -6.3786]], "perfect crystal, in r²SCAN": {"Si": {"mean Bader charge": 0.81, "mean Bader volume": 10.78}, "Rh": {"mean Bader charge": -0.81, "mean Bader volume": 16.6}}, "forms, with energies over each method's lowest": [{"form": 1, "energy, eV": {"r²SCAN": 0.0, "PBEsol": 0.0, "RPBE": 0.0}, "in r²SCAN": {"parts": [{"part": "Rh interstitial", "neighbours": {"Si": "2 at 2.18, 1 at 2.25, 1 at 2.31", "Rh": "2 at 2.59, 3 at 2.63"}, "Bader charge": -1.69, "Bader volume": 16.0}], "structure": {"elements, in order": "Si48Rh49", "positions": [[-3.8223, -0.8078, 0.3571], [-4.4934, -2.3386, 3.5736], [-1.0122, -0.7894, 2.8302], [-1.7486, 6.9398, 6.0124], [-3.8294, -0.6922, 6.736], [-4.5298, 6.958, 3.5557], [-1.0317, -0.6435, 9.2768], [-1.7404, 0.8379, 6.0576], [-3.8298, 2.2371, 0.3574], [-4.5723, 0.7984, 3.5365], [-1.0316, 2.1888, 2.8983], [-1.7403, 0.7073, -0.3209], [-3.8222, 2.3528, 6.7355], [-4.5722, -8.5226, 3.5366], [-1.0122, 2.3344, 9.2087], [-1.7486, 3.8747, 6.0123], [-3.9557, -3.8623, 6.8685], [-4.5299, 3.8566, 3.5556], [-1.0096, -3.8623, 9.1963], [-1.717, -5.7411, 5.8926], [-3.7939, 5.4072, 6.746], [-4.4936, -5.3859, 3.5735], [-1.0209, -3.8623, 2.8071], [-7.3013, 3.8725, -0.3658], [-9.4121, -3.8622, 0.4207], [-10.0722, 3.8581, -2.8454], [-6.5786, -3.8622, 2.8305], [-7.3012, -2.3273, 6.0128], [-9.2889, -0.7296, 0.3401], [-10.0721, -2.3127, 3.5331], [-6.5561, -0.7987, 2.8245], [-7.2898, 0.7858, -0.381], [-9.2889, -6.9948, 0.3402], [-10.0206, 0.8048, -2.8458], [-6.5561, -6.9258, 2.8245], [-7.2897, 0.7593, 5.9976], [-9.3117, 2.3354, 0.3573], [-10.0206, 0.7405, 3.5328], [-6.5718, 2.3103, 2.8276], [-7.3117, -5.3893, -0.3578], [-9.3348, 5.4073, 0.3626], [-10.0569, 3.8459, 3.5735], [-6.5655, 5.4073, 2.8132], [-7.3117, -2.3351, -0.3578], [-9.3117, -0.7903, 6.7359], [-10.0569, -2.3011, -2.8049], [-6.5717, 8.5042, 2.8276], [-1.7166, -1.9837, 5.8914], [-2.7589, -2.3053, 1.9014], [-2.8114, -0.6323, 4.4418], [-5.5339, -2.3377, 1.2909], [0.0112, -0.6633, 5.073], [-2.7883, -1.9651, 8.3915], [-2.801, 8.5154, 4.5326], [-5.5545, -2.2797, 7.6678], [-0.0006, -0.7947, 11.4733], [-2.7715, 0.6767, 1.9041], [-2.801, 2.2994, 4.5323], [-5.5446, 0.7384, 1.279], [-0.0005, 2.34, 5.0947], [-2.7715, 0.8684, 8.2826], [-2.8115, -7.0919, 4.4419], [-5.5445, 0.8065, 7.6576], [0.0111, -7.0608, 5.0731], [-2.7885, 3.5102, 2.0126], [-2.7752, 5.4072, 4.4566], [-5.5546, 3.8248, 1.2893], [-0.01, 5.4075, 5.0721], [-2.7589, 3.8502, 8.2799], [-2.7639, -3.8625, 4.4303], [-5.5339, -5.3868, 1.2909], [0.0329, -3.8624, 5.032], [-8.3007, -5.4235, 1.8964], [-8.3397, -3.862, 4.4736], [-11.0358, -5.6865, 1.3203], [-5.5655, -3.8622, 5.1012], [-8.3008, -2.3008, 1.8963], [-8.3196, -0.7898, 4.4728], [-11.0359, -2.0377, 1.3205], [-5.5581, -0.7775, 5.0766], [-8.2853, -8.5097, 1.893], [-8.3197, 2.3351, -1.9058], [-11.0498, 0.7083, -5.0805], [-5.5582, 2.3226, -1.3019], [-8.2854, 0.7854, 1.8929], [-8.3256, 2.3074, 4.4753], [-11.0498, 0.8368, 1.2979], [-5.5752, 2.3384, 5.0872], [-8.3118, 3.8633, 1.9015], [-8.3124, -3.8622, -1.8903], [-11.0772, 3.8612, 1.293], [-5.546, 5.4073, 5.0742], [-8.3118, 6.9513, 1.9016], [-8.3255, -0.7623, -1.9032], [-11.0772, 6.9533, 1.2931], [-5.5752, -0.7933, -1.2914], [-1.711, -3.862, 6.9993]]}}}, {"form": 2, "energy, eV": {"r²SCAN": 0.76, "PBEsol": 0.83, "RPBE": 0.78}, "in r²SCAN": {"parts": ["Rh on Si's site", {"part": "Si interstitial", "neighbours": {"Rh": "1 at 2.22, 2 at 2.32, 2 at 2.37, 1 at 2.50", "Si": "2 at 2.37, 1 at 2.53"}}], "the parts' distances from each other, from an antisite's lattice site": [1.95]}}], "hops, with energies likewise": [{"hop": 1, "from form": 2, "to form": 1, "moves": ["Si goes 1.85 Å, from off the sites to Si's site", "Rh goes 1.75 Å, from Si's site to off the sites"], "saddle, eV": {"r²SCAN": 0.89, "PBEsol": 0.93, "RPBE": 0.86}, "r²SCAN Vineyard prefactor from form 1, THz": 5.4}, {"hop": 2, "from form": 1, "to form": 2, "moves": ["Rh goes 1.88 Å, from off the sites to Si's site", "Si goes 1.8 Å along about ⟨001⟩, from Si's site to off the sites"], "saddle, eV": {"r²SCAN": 1.64, "PBEsol": 1.71, "RPBE": 1.51}}, {"hop": 3, "from form": 1, "to form": 1, "moves": ["Rh goes 2.15 Å, from Rh's site to off the sites", "Rh goes 2.04 Å along about ⟨-121⟩, from off the sites to Rh's site"], "saddle, eV": {"r²SCAN": 1.99, "PBEsol": 2.03, "RPBE": 1.81}, "r²SCAN Vineyard prefactor from form 1, THz": 59.0}], "directions": {"along a": {"the hops in one period of r²SCAN's route, each in some orientation and sense": [3, 3], "limiting hop": {"r²SCAN": 3, "PBEsol": 3, "RPBE": 3}, "migration barrier, eV": {"r²SCAN": 1.99, "PBEsol": 2.03, "RPBE": 1.81, "spread": "0.21 eV, or 11% of their mean size"}, "activation energy, with its formation, eV": {"r²SCAN": 5.3, "PBEsol": 5.13, "RPBE": 4.83, "spread": "0.48 eV, or 9% of their mean size"}, "r²SCAN migration volume": 3.2, "rates": {"r²SCAN unstable mode, i THz": 2.6, "r²SCAN Vineyard prefactor from form 1, in the fixed cell, THz": 59.0, "prefactor with thermal expansion, as used, THz": 230.0, "log10 of the passages over one such saddle each way, per second, over the number of defects in the lowest form": {"100 °C": {"r²SCAN": -12.5, "PBEsol": -13.0, "RPBE": -10.1, "spread": 2.9}, "300 °C": {"r²SCAN": -3.1, "PBEsol": -3.5, "RPBE": -1.6, "spread": 1.9}, "400 °C": {"r²SCAN": -0.5, "PBEsol": -0.8, "RPBE": 0.8, "spread": 1.6}}}, "log10 of the defect's own diffusion coefficient at 300 °C, in cm²/s": {"r²SCAN": -18.0, "PBEsol": -18.3, "RPBE": -16.4}, "limiting saddle, in r²SCAN": {"moving atoms": [{"element": "Rh", "off the straight line": 0.25, "neighbours": {"Si": "1 at 2.23, 1 at 2.27, 1 at 2.43, 1 at 2.69", "Rh": "1 at 2.36, 2 at 2.54, 1 at 2.74"}, "Bader charge": -0.96, "Bader volume": 16.0}, {"element": "Rh", "off the straight line": 0.05, "neighbours": {"Si": "1 at 2.22, 1 at 2.26, 1 at 2.29", "Rh": "1 at 2.36, 2 at 2.62"}, "Bader charge": -1.08, "Bader volume": 16.8}], "structure": {"elements, in order": "Si48Rh49", "positions": [[-3.8102, -0.7539, 0.4263], [-4.528, -2.3326, 3.5399], [-0.991, -0.7624, 2.8215], [-1.7626, 6.9605, 6.0107], [-3.8163, -0.7246, 6.6252], [-4.7493, 6.8543, 3.7115], [-1.0125, -0.7555, 9.2099], [-1.7455, 0.8104, 6.027], [-3.8359, 2.2556, 0.3337], [-4.5459, 0.7776, 3.5487], [-0.9946, 2.2983, 2.8664], [-1.7047, 0.8725, -0.2781], [-3.8174, 2.3952, 6.6928], [-4.494, -8.4723, 3.5368], [-0.9946, 2.3761, 9.2338], [-1.7452, 3.8882, 5.9926], [-4.0208, -4.1128, 6.6269], [-4.532, 3.8077, 3.5406], [-0.8911, -3.9224, 9.2895], [-1.7457, -5.4149, 6.0499], [-3.7976, 5.4393, 6.7236], [-4.5435, -5.4199, 3.5], [-1.0049, -3.8581, 2.8347], [-7.3511, 3.8572, -0.3815], [-9.3063, -3.8625, 0.3817], [-10.0393, 3.8561, -2.8016], [-6.5887, -3.8546, 2.7777], [-7.3256, -2.3215, 6.0145], [-9.3084, -0.7454, 0.3519], [-10.0571, -2.2859, 3.5342], [-6.5653, -0.781, 2.8134], [-7.3117, 0.7876, -0.3674], [-9.3293, -6.9656, 0.3807], [-10.0379, 0.8065, -2.8421], [-6.5646, -6.9615, 2.8002], [-7.3009, 0.747, 6.0306], [-9.3412, 2.3077, 0.3592], [-10.0761, 0.7682, 3.553], [-6.5988, 2.2754, 2.8547], [-7.3332, -5.449, -0.3509], [-9.3402, 5.4109, 0.3708], [-10.0558, 3.84, 3.5378], [-6.6127, 5.3475, 2.8105], [-7.2918, -2.32, -0.3937], [-9.3333, -0.7893, 6.7501], [-10.0708, -2.318, -2.7808], [-6.5666, 8.4691, 2.7998], [-1.5578, -2.2701, 5.734], [-2.7578, -2.3073, 1.9199], [-2.7793, -0.7363, 4.4582], [-5.5187, -2.3082, 1.2492], [0.0176, -0.6613, 5.0807], [-3.3287, -1.3325, 8.759], [-2.7415, 8.6743, 4.7343], [-5.59, -2.4209, 7.6529], [0.007, -0.7634, 11.465], [-2.7478, 0.7706, 1.9493], [-2.7876, 2.3223, 4.4997], [-5.5427, 0.78, 1.2831], [-0.0036, 2.3393, 5.0988], [-2.7173, 1.0796, 8.2546], [-2.8018, -6.8968, 4.4888], [-5.5053, 0.7619, 7.6576], [-0.0092, -6.9625, 5.1087], [-2.7775, 3.6136, 1.927], [-2.8085, 5.3893, 4.4273], [-5.5938, 3.7763, 1.2791], [-0.0241, 5.434, 5.1124], [-2.7563, 3.928, 8.2389], [-2.8072, -3.9236, 4.4583], [-5.5427, -5.4123, 1.2754], [0.0124, -3.958, 5.0984], [-8.3085, -5.4141, 1.8994], [-8.3552, -3.8495, 4.4641], [-11.0811, -5.4184, 1.3093], [-5.6271, -3.8886, 5.0179], [-8.256, -2.2898, 1.8982], [-8.3251, -0.7674, 4.4825], [-10.947, -2.2517, 1.2555], [-5.5689, -0.7909, 5.0611], [-8.282, -8.5156, 1.8996], [-8.3281, 2.3168, -1.9155], [-11.0469, 0.7803, -5.0734], [-5.5773, 2.3263, -1.3227], [-8.3052, 0.7766, 1.9005], [-8.3455, 2.2824, 4.4907], [-11.0742, 0.8083, 1.3075], [-5.5808, 2.2848, 5.0873], [-8.3249, 3.8335, 1.8958], [-8.3295, -3.8997, -1.8913], [-11.0762, 3.874, 1.2867], [-5.5801, 5.2683, 5.117], [-8.3349, 6.9352, 1.9089], [-8.3189, -0.7576, -1.9028], [-11.0891, 6.954, 1.3044], [-5.561, -0.6901, -1.2811], [-2.3126, -3.1575, 7.6689]]}}}, "along b": {"the hops in one period of r²SCAN's route, each in some orientation and sense": [1, 1], "limiting hop": {"r²SCAN": 1, "PBEsol": 1, "RPBE": 1}, "migration barrier, eV": {"r²SCAN": 0.89, "PBEsol": 0.93, "RPBE": 0.86, "spread": "0.07 eV, or 8% of their mean size"}, "activation energy, with its formation, eV": {"r²SCAN": 4.21, "PBEsol": 4.03, "RPBE": 3.88, "spread": "0.33 eV, or 8% of their mean size"}, "r²SCAN migration volume": -1.1, "rates": {"r²SCAN unstable mode, i THz": 2.0, "r²SCAN Vineyard prefactor from form 1, in the fixed cell, THz": 5.4, "prefactor with thermal expansion, as used, THz": 3.4, "log10 of the passages over one such saddle each way, per second, over the number of defects in the lowest form": {"100 °C": {"r²SCAN": 0.5, "PBEsol": -0.1, "RPBE": 0.8, "spread": 0.9}, "300 °C": {"r²SCAN": 4.7, "PBEsol": 4.3, "RPBE": 4.9, "spread": 0.6}, "400 °C": {"r²SCAN": 5.9, "PBEsol": 5.5, "RPBE": 6.1, "spread": 0.6}}}, "log10 of the defect's own diffusion coefficient at 300 °C, in cm²/s": {"r²SCAN": -10.6, "PBEsol": -11.0, "RPBE": -10.4}, "limiting saddle, in r²SCAN": {"moving atoms": [{"element": "Si", "off the straight line": 0.11, "neighbours": {"Rh": "1 at 2.25, 1 at 2.26, 1 at 2.30, 1 at 2.37, 1 at 2.38, 1 at 2.59", "Si": "1 at 2.46, 1 at 2.47, 1 at 2.66"}, "Bader charge": 1.26, "Bader volume": 7.9}, {"element": "Rh", "off the straight line": 0.14, "neighbours": {"Si": "1 at 2.23, 1 at 2.25, 1 at 2.46, 1 at 2.75", "Rh": "1 at 2.53, 1 at 2.58, 2 at 2.69"}, "Bader charge": -0.92, "Bader volume": 16.3}], "structure": {"elements, in order": "Si48Rh49", "positions": [[-3.7673, -0.7471, 0.4457], [-4.5005, -2.2757, 3.6019], [-1.0062, -0.5997, 2.5812], [-1.7688, 6.9346, 6.0446], [-3.9878, -0.8531, 6.7213], [-4.5951, 6.9267, 3.6806], [-1.0463, -0.8713, 9.2618], [-1.7401, 0.7966, 5.98], [-3.8331, 2.4043, 0.316], [-4.6111, 0.8749, 3.4651], [-1.029, 2.407, 2.8389], [-1.7513, 0.7968, -0.3551], [-3.812, 2.2375, 6.7445], [-4.5283, -8.5311, 3.5426], [-1.0192, 2.1951, 9.1941], [-1.7447, 3.8269, 6.074], [-3.7101, -3.6832, 6.73], [-4.5416, 3.8807, 3.5414], [-1.0274, -3.89, 9.304], [-1.7292, -5.4623, 6.0468], [-3.7772, 5.3609, 6.8238], [-4.5727, -5.4553, 3.5327], [-0.9889, -4.0332, 2.674], [-7.2852, 3.8632, -0.361], [-9.3335, -3.8458, 0.3373], [-10.0317, 3.8918, -2.8213], [-6.5215, -3.8603, 2.8286], [-7.3028, -2.3141, 6.0092], [-9.347, -0.8314, 0.3284], [-10.0132, -2.3382, 3.6001], [-6.5571, -0.7698, 2.7921], [-7.3161, 0.7589, -0.3759], [-9.3074, -6.8963, 0.3274], [-10.0316, 0.8858, -2.9148], [-6.5652, -6.9702, 2.8183], [-7.3192, 0.7814, 6.0045], [-9.3159, 2.2656, 0.3472], [-10.0622, 0.7161, 3.548], [-6.5919, 2.3449, 2.7879], [-7.3024, -5.4094, -0.3697], [-9.3272, 5.3927, 0.3768], [-10.0547, 3.8022, 3.518], [-6.5903, 5.3954, 2.8596], [-7.2668, -2.3176, -0.3623], [-9.3421, -0.7648, 6.7563], [-10.0575, -2.3146, -2.8374], [-6.5752, 8.475, 2.8431], [-1.5168, -2.2822, 4.3179], [-2.7073, -2.3634, 2.0175], [-2.8271, -0.3926, 4.2069], [-5.4663, -2.3204, 1.2969], [0.049, -0.5873, 4.9124], [-2.8051, -2.4747, 8.6392], [-2.7939, 8.5397, 4.5599], [-5.5721, -2.3506, 7.6892], [-0.0166, -0.7919, 11.4922], [-2.7645, 0.9827, 1.834], [-2.8107, 2.3996, 4.4969], [-5.549, 0.8171, 1.2675], [-0.0162, 2.3574, 5.0764], [-2.7492, 0.6044, 8.2509], [-2.8079, -7.0185, 4.4576], [-5.5383, 0.7247, 7.6667], [-0.0135, -6.9865, 5.0504], [-2.7582, 3.9343, 1.885], [-2.7982, 5.3088, 4.6021], [-5.5269, 3.9082, 1.2887], [0.0015, 5.3828, 5.1262], [-2.7591, 3.7171, 8.2872], [-2.8299, -4.1153, 4.4841], [-5.5286, -5.4454, 1.2978], [-0.0361, -3.9939, 5.0131], [-8.2875, -5.3752, 1.886], [-8.3007, -3.8753, 4.4825], [-11.0575, -5.3421, 1.2901], [-5.5345, -3.8537, 5.084], [-8.2295, -2.3439, 1.9059], [-8.3349, -0.7683, 4.4671], [-10.9722, -2.4115, 1.4207], [-5.5988, -0.7082, 5.0486], [-8.2874, -8.4606, 1.8741], [-8.3247, 2.3261, -1.9137], [-11.0473, 0.9531, -5.1519], [-5.5769, 2.3028, -1.3005], [-8.3162, 0.7226, 1.8781], [-8.3342, 2.3137, 4.4549], [-11.0763, 0.6392, 1.2749], [-5.5777, 2.3247, 5.0827], [-8.3031, 3.8419, 1.8886], [-8.3469, -3.8572, -1.8978], [-11.0562, 3.6959, 1.2683], [-5.5715, 5.3518, 5.1398], [-8.326, 6.9459, 1.8924], [-8.3124, -0.7786, -1.9052], [-11.0843, 6.9323, 1.2781], [-5.5532, -0.7406, -1.2541], [-1.9186, -1.618, 6.4258]]}}}, "along c": {"the hops in one period of r²SCAN's route, each in some orientation and sense": [3, 1, 2, 3, 1, 2], "limiting hop": {"r²SCAN": 3, "PBEsol": 3, "RPBE": 3}, "energies and rates": "the same as along a", "log10 of the defect's own diffusion coefficient at 300 °C, in cm²/s": {"r²SCAN": -17.8, "PBEsol": -18.2, "RPBE": -16.3}}}, "for reference, copper's vacancy, calculated alike": {"migration barrier, eV": {"r²SCAN": 0.81, "PBEsol": 0.82, "RPBE": 0.69}, "activation energy, with its formation, eV": {"r²SCAN": 1.96, "PBEsol": 2.07, "RPBE": 1.68}}, "run_times": ["r²SCAN relaxation of the crystal, and its stresses in each functional, in our DFT code (8 atoms): 112 s on 16 vCPUs (AMD EPYC).", "r²SCAN relaxation in our DFT code, 2 runs (96 to 97 atoms): 14 to 126 s each on 16 vCPUs (AMD EPYC).", "r²SCAN single point, with a search for lower electronic states, in our DFT code (96 atoms): 958 s on 16 vCPUs (AMD EPYC).", "PBEsol single point, with a search for lower electronic states, in our DFT code, 5 runs (96 to 97 atoms): 12 to 22 s each on one H200.", "RPBE single point, with a search for lower electronic states, in our DFT code, 6 runs (96 to 97 atoms): 14 to 25 s each on one H200.", "r²SCAN vibrations in our DFT code, 5 runs (96 to 97 atoms): 21 to 918 s each on one H200.", "search for forms and paths on a learned potential (97 atoms): 2,854 s on 16 vCPUs (Intel Xeon).", "r²SCAN single points on proposed structures in our DFT code, 3 runs (97 atoms): 235 to 294 s each on 16 vCPUs (AMD EPYC).", "r²SCAN relaxation in our DFT code, 2 runs (97 atoms): 9 to 13 s each on one H200.", "r²SCAN climbing-image elastic band in our DFT code, 4 runs (97 atoms): 33 to 68 s each on one H200.", "r²SCAN relaxation in our DFT code (97 atoms): 14 s on one H100.", "r²SCAN single point, with a search for lower electronic states, in our DFT code, 5 runs (97 atoms): 34 to 60 s each on one H200.", "PBEsol single point, with a search for lower electronic states, in our DFT code (97 atoms): 19 s on one H100."]}